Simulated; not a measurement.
{"formula": "La2In3Si2", "space_group": "C2/m", "property": "Bader charges", "method": {"name": "r²SCAN, with Bader's analysis of the density", "program": "our DFT code", "known_error": "In our tests on over 100 crystals, our DFT code's and VASP's mean charges of an element differed by 0.01 e in the median, and by about 0.3 e at most, in perchlorates, where our DFT code's match a calculation with all the electrons."}, "notes": ["A Bader charge is not an oxidation state: in a salt it's usually smaller, and in an alloy it also counts how the atoms share the space.", "Our own script averages the atoms' charges, and gives any maximum of the density on a bond between two like atoms of a non-metal or metalloid to those atoms.", "Electrons between the atoms, as in an electride, count as an atom's unless the density has a maximum there."], "structure": {"cell": {"a": 11.145, "b": 4.447, "c": 7.168, "beta": 101.26}, "sites": [["La", "4i", 0.3771, 0, 0.6713], ["In", "2a", 0, 0, 0], ["In", "4i", 0.3086, 0, 0.1454], ["Si", "4i", 0.0869, 0, 0.6213]], "relaxed_in": "r²SCAN", "starting_structure": "a guess, made by putting other elements into a known structure and scaling its cell"}, "values": {"mean_charges_e": {"La": 1.33, "In": -0.24, "Si": -0.98}, "mean_basin_volumes_Å3": {"La": 23.6, "In": 26.2, "Si": 24.1}}, "ground_state": {"method": "r²SCAN", "program": "our DFT code", "energy_above_hull_meV_per_atom": 60, "magnetic_order": "none"}, "run_times": {"this_property": ["Our DFT code, r²SCAN single point with Bader charges (7 atoms, 576 k-points): 12 s on 16 vCPUs (AMD EPYC)."]}}